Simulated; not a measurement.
{"reaction": "MoO2F2 + SiCl2 → MoO2(SiCl2F)F", "what": "Insertion in the gas: SiCl2 inserts into the Mo–F bond.", "about": "One reaction of two uncharged molecules in the gas. The first is a precursor for atomic layer or chemical vapour deposition, a fragment of one or the product of its earlier exchanges, and the other a co-reactant, etchant, by-product or radical that it may meet. Such reactions run where doses overlap, and are only analogues of those on a surface. The reaction was listed by rule, so the same pair may react faster in another way, and its molecules may never have been made. Each is taken as a monomer, though some, such as BH3 and many of Al's, dimerise. Formulas show which atoms are joined, and no multiple bonds.", "method": {"program": "PySCF 2.15.1, in Gaussian basis sets with density fitting. Elements beyond Kr have scalar-relativistic core potentials, and lighter ones no relativity.", "search": "The learned potential OrbMol-v2 searched each molecule's shapes, conformers and spins. It sought the path from random guesses with the bonds half made, and by drawing the free molecules together, and followed each saddle down on both sides. Isomers of one complex are taken to interconvert freely.", "structures": "The lowest few forms of each molecule and the lowest path's saddles were relaxed in ωB97X-D3(BJ), in def2-TZVP with def2-SVP on C and H. So were that path's intermediates, and the reactants' complex and the deepest one where the potential binds them by over 34 kJ/mol, in one whole spin. That functional also gave the harmonic vibrations (by finite differences), the dipoles, the Mayer bond orders and the Hirshfeld charges, whose free atoms are spherical, spin-restricted Hartree–Fock ones.", "energies": "Single points on those structures in def2-TZVPD, with no counterpoise correction. ωB97M-V is the main method, and each molecule has the spin that is lowest in it. Open shells are unrestricted, and so is a singlet saddle, pair's complex or molecule with a partly filled d shell, where ωB97X-D3(BJ) finds that lower. Those states were tested for stability only in that functional, from which the others start. The d⁰ molecules of Cr, Ru and Os were tested too, unless a doubt says otherwise, but are taken as open shells only where all four functionals prefer that by 8 kJ/mol or more, since exact exchange favours it. Other singlet molecules are restricted and untested. r²SCAN has no exact exchange, and usually puts barriers too low. Spin–orbit coupling is left out, but for the levels of free O, OH and halogen atoms, which are from separate first-order PBE0 runs in our DFT code.", "CCSD(T)": "On restricted Hartree–Fock orbitals with a frozen core, in def2-TZVPP, plus MP2's change on going to def2-QZVPP. It isn't extrapolated to a complete basis. Transition metals' outer s and p shells, and the d shells of Ga to Br and In to I, are correlated in these valence bases with no counterpoise correction, which overbinds their saddles and complexes (by up to 26 kJ/mol, or 39%, in a few tests in MP2).", "thermal_terms": "Ideal gases at 1 bar, of rigid rotors with unscaled harmonic vibrations, each in one conformer. The entropy of modes under about 100 cm⁻¹ is damped by Grimme's formula. All the methods share these terms.", "rates": "Transition-state theory from the free reactants over each saddle, with Eckart's tunnelling. That is in series with their meeting, as hard spheres 5 Å across, and with the products' parting, by detailed balance with such a meeting (or for a single product, with its falling apart at kT/h). They're forward rates, in the limit of high pressure, with any complex in a steady state. An error of 10 kJ/mol changes one eightfold at 300 °C. The shared entropies' error can be tenfold too, and isn't in the spread."}, "known_errors": ["Against measurements on small molecules, ωB97M-V missed three of our five marks. Its reaction enthalpies are off by 7 kJ/mol on average (8%) in 27 cases with no transition metal, which passed, and by 20 (24%) in 14 with one, which missed. Its 16 rates of abstraction are off threefold on average, which passed. Its 12 other rates are off twentyfold, and their changes between like cases by 106%, which missed. The worst are its only two of transition metals: Ti(NMe2)4 with NH3 is ten million times too slow, for no known reason, and Fe(CO)4 with H2, which changes spin, 20,000 times too fast. Its 20 activation energies are off by 7 kJ/mol (42%), which missed. In that order CCSD(T), which lacks that Ti case, is off by 6%, 16%, elevenfold, eightfold and 21%. Four more cases have no calculated rate. Nearly all the rates are of silanes and germanes, and none is of Mo, W, Ru, Rh or Ir, nor of an exchange between centres, a silylation, an addition to an oxo or a transfer of O.", "In 47 random cases with a rate, most of them small, a separate search from other random starts gave one over ten times higher in 1 (2%), by 300,000 times, and over ten times lower in 2.", "DFT refines only the potential's lowest saddle for a stage, unless that fails. "], "molecules": {"MoO2F2": {"spin": "singlet", "reacting_bonds": ["Mo–F 1.84 Å, order 0.82"], "charges_e": ["Mo +1.10"], "dipole_D": 0.82, "symmetry_number": 2}, "SiCl2": {"spin": "singlet", "dipole_D": 0.89, "symmetry_number": 2}, "MoO2(SiCl2F)F": {"spin": "singlet", "reacting_bonds": ["Mo–Si 2.54 Å, order 0.90", "Si–F 1.58 Å, order 1.19"], "charges_e": ["Mo +0.88", "Si +0.29"], "dipole_D": 1.26, "symmetry_number": 1}}, "the_parted_bond_in_the_product": "Mo–F 3.48 Å, order 0.00", "reaction_enthalpy_at_298_K_kJ_mol": {"ωB97M-V": -152.3, "PW6B95-D3(BJ)": -157.8, "PBE0-D3(BJ)": -167.1, "r²SCAN-D4": -161.1, "CCSD(T)": -168.2, "range": "15.9 kJ/mol, 10% of their mean size", "signs": "agree"}, "of_which_zero_point_kJ_mol": 5.7, "reaction_entropy_at_298_K_J_mol_K": -158.6, "ωB97M-V_reaction_free_energy_at_1_bar_kJ_mol": {"100 °C": -92.1, "200 °C": -74.8, "300 °C": -57.6, "400 °C": -40.3}, "paths": [{"whole_spin": "singlet", "tries": 64, "path": "The lowest found. A lower one may exist.", "stages": [{"no_barrier": "On the potential the free reactants can fall together into the product with no barrier. ωB97X-D3(BJ) single points at 23 places on that approach, from +0 to -200 kJ/mol over those molecules in their lowest spins, show none over 4 kJ/mol, though one between two of them wouldn't show, and that functional and basis tend to bind more than ωB97M-V does."}], "lowest_complexes_found": [{"what": "the reactants' complex", "enthalpy_over_the_free_reactants_at_298_K_kJ_mol": {"ωB97M-V": -45.1, "PW6B95-D3(BJ)": -54.2, "PBE0-D3(BJ)": -54.4, "r²SCAN-D4": -62.5, "range": "17.4 kJ/mol, 32% of their mean size", "signs": "agree"}, "entropy_at_298_K_J_mol_K": -167.0, "parting": ["Mo–F 1.82 Å, order 0.91"], "forming": ["Mo–Si 3.13 Å, order 0.11", "Si–F 3.84 Å, order 0.00"], "other_bonds_between_the_two": ["Mo–Cl 2.67 Å, order 0.47", "O–Si 1.91 Å, order 0.59"], "charge_on_the_first_reactants_atoms_e": 0.1}]}], "rates": {"no_saddle": "The methods enter only by the reaction's free energy, so their agreement says nothing of the rate's error.", "°C": [100, 200, 300, 400], "log10_rate_constant_cm3_per_molecule_and_s": {"hard spheres": [-9.6, -9.5, -9.5, -9.4]}, "ωB97M-V_log10_chance_per_collision": [0.0, 0.0, 0.0, 0.0], "ωB97M-V_limited_at_300_°C_by": "the reactants' meeting, so this is only a ceiling, and the need to line up can make the real rate far lower"}, "doubts": ["A single product has to lose its energy in collisions, so at a reactor's low pressure the rate can be far lower, or the product may fall apart in another way.", "Some of these results are doubtful; see the notes after them."], "notes_on_the_results": {"doubts": ["In ωB97X-D3(BJ) MoO2(SiCl2F)F has a singlet form at least 40 kJ/mol lower, in which a new Si–O bond has formed, so it may not last."]}, "run_times": ["search over shapes, conformers and spins, with the learned potential OrbMol-v2, 3 runs (3 to 8 atoms): 10 to 35 s each on 4 vCPUs (AMD EPYC).", "ωB97X-D3(BJ) relaxations and vibrations, and single points in four functionals, in PySCF, 2 runs (5 to 8 atoms): 117 to 1,115 s each on 8 vCPUs (AMD EPYC).", "ωB97X-D3(BJ) relaxations and vibrations, and single points in four functionals, in PySCF (3 atoms): 74 s on 4 vCPUs (AMD EPYC).", "search for a reaction's path, with the learned potential OrbMol-v2 (8 atoms): 109 s on 16 vCPUs (AMD EPYC).", "ωB97X-D3(BJ) single points along a path, in PySCF (8 atoms): 254 s on 8 vCPUs (AMD EPYC).", "ωB97X-D3(BJ) relaxation of a complex, its vibrations, and single points in four functionals, in PySCF (8 atoms): 655 s on 8 vCPUs (AMD EPYC).", "CCSD(T) in a triple-zeta basis, and MP2 in that and a quadruple-zeta one, in PySCF (5 atoms): 209 s on 8 vCPUs (AMD EPYC).", "CCSD(T) in a triple-zeta basis, and MP2 in that and a quadruple-zeta one, in PySCF (3 atoms): 32 s on 4 vCPUs (AMD EPYC).", "CCSD(T) in a triple-zeta basis, and MP2 in that and a quadruple-zeta one, in PySCF (8 atoms): 1,946 s on 16 vCPUs (AMD EPYC)."]}